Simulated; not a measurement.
{"material": "F-43m InSb(110) on F-43m YNiBi(110)", "family": "junctions of semiconductors and insulators", "design": {"substrate": "YNiBi", "film": "InSb", "fit": 1}, "method": "One abrupt interface between two stoichiometric slabs in vacuum, at 0 K, with the film strained to the substrate. Indices are on the axes of each space group's standard setting. Each crystal was relaxed beforehand in r²SCAN+rVV10 in VASP. The learned potential PET-MAD ranked its faces and endings, and with D3 chose the arrangement, and but for magnetic metals and some other magnets set the film's thinning and inner displacements and each slab's far face, which DFT holds as they are. r²SCAN+rVV10 in our DFT code (PAW, 480 eV, dipole correction) relaxed up to 6 Å on each side of the interface, and the same atoms of each slab alone, for up to three pairs of endings. The values are those of the pair with the highest work of separation less the cost of its two cuts, which is the potential's. Band edges are those of the unstrained bulk crystals in HSE06, plus any spin–orbit shift, lined up by the atoms' potentials in each slab's middle, and followed to the interface along any field there. The spin–orbit shifts of YNiBi and InSb are HSE06's own, on that build. They're how far the whole zone's edges move, against the mean potential, when the coupling is turned on.", "check_against_measurements": {"summary": "The valence offsets were compared with published measurements on 103 pairs, whatever face was measured, and the conduction offsets on 40, many of them derived from measured gaps. They were 0.91 and 0.93 eV off (root mean square). Half of the valence offsets were within 0.38 eV, but 19 missed by over 1 eV, and the worst by 3.9 eV. Sorted afterwards, those with a face that is said to be made neutral by a partly filled plane, or with a warning of a field, did no better than predicting no change, and those with a gap of over 6 eV were about 1.2 eV off. The work and the dipole are unchecked. About a fifth of the library was added after this comparison: most of its magnets, ordered alloys and semimetals, every crystal of over 24 atoms, and those with Pr, Nd or a noble gas.", "properties": {"valence offset": {"bar": "missed, with a mean error in a change of 0.92 eV, against a bar of 0.35 and 1.76 for predicting no change", "least_change_taken_as_resolved": "0.95 eV"}, "conduction offset": {"bar": "missed, with a mean error in a change of 0.70 eV, against a bar of 0.35 and 1.42 for predicting no change", "least_change_taken_as_resolved": "0.95 eV"}}}, "known_limit": "Our DFT code often warns that a k-mesh, which is shifted off Γ, lacks the crystal's symmetry. For 107 bulk crystals with that warning, the HSE06 gaps were within 0.1 eV of VASP's. Its effect on the slabs is untested.", "warnings": ["Nothing tests how far the two crystals would react in time, or whether this interface could be grown. Other faces, endings or oxygen contents can give very different values."], "caution": "Some of these results are doubtful; see the notes after them.", "substrate": {"formula": "YNiBi", "space_group": "F-43m", "lattice_lengths_A": [6.427, 6.427, 6.427], "face": "(110)", "cells_in_the_ending": 1, "outer_planes_before_relaxing": "YNiBi, YNiBi at 2.3 Å", "on_the_relaxed_bare_face": "each element's outermost atom lies at a depth of 0.0 Å for Bi, 0.2 Å for Y and 0.4 Å for Ni", "hse06_gap_eV": 0.16, "r2scan_rvv10_gap_without_spin_orbit_coupling_eV": 0.3, "spin_orbit_coupling_included": true, "bare_ionisation_energy_eV": 3.63, "bare_electron_affinity_eV": 3.48}, "film": {"formula": "InSb", "space_group": "F-43m", "lattice_lengths_A": [6.528, 6.528, 6.528], "face": "(110)", "cells_in_the_ending": 1, "outer_planes_before_relaxing": "InSb, InSb at 2.3 Å", "on_the_relaxed_bare_face": "each element's outermost atom lies at a depth of 0.0 Å for Sb and 0.8 Å for In", "note": "The lattice lengths are the unstrained crystal's, and the bare levels the strained film's.", "hse06_gap_eV": 0.06, "r2scan_rvv10_gap_without_spin_orbit_coupling_eV": 0.09, "spin_orbit_coupling_included": true, "bare_ionisation_energy_eV": 4.52, "bare_electron_affinity_eV": 4.46}, "fit": "1 cell of InSb(110) on 1 of YNiBi(110), with [1-10] along [1-10], in 29.2 Å² and 50 atoms; the film is strained by −1.5% and −1.5% in the plane and +1.2% along its normal", "values": {"valence_offset_eV": -0.56, "conduction_offset_eV": -0.65, "work_of_separation_J_per_m2": 1.68, "shortest_distance_across_A": 2.58, "interface_dipole_eV": 0.33, "alignment": "a broken gap (type III), with the lower conduction edge in InSb and the higher valence edge in YNiBi"}, "standard_errors": {"valence_offset_eV": 0.2, "conduction_offset_eV": 0.2, "interface_dipole_eV": 0.2}, "definitions": {"valence_offset_eV": "The film's valence edge less the substrate's.", "conduction_offset_eV": "The film's conduction edge less the substrate's.", "work_of_separation_J_per_m2": "The energy to part the interface into two relaxed slabs, with the film still strained.", "shortest_distance_across_A": "The shortest distance between an atom of the substrate and one of the film.", "interface_dipole_eV": "How far joining raises the film's levels against the substrate's, from where a common vacuum level puts them.", "standard_errors": "Rough allowances for tied endings, a field in a slab, charge in r²SCAN's bands or a semimetal's gap on the k-mesh. They aren't statistical, and leave out the method's own error."}, "search": ["the learned potential PET-MAD, with D3's dispersion, relaxed 32 placings, and has a work of separation of 1.66 J/m² for this one", "YNiBi ends, before relaxing and in one cell of its face, in YNiBi, YNiBi at 2.3 Å", "InSb ends, before relaxing and in one cell of its face, in InSb, InSb at 2.3 Å"], "other_endings": [], "bonding": "shortest distance across 2.58 Å (Sb–Ni, the film's atom first); contacts within 1.17 times their covalent radii and 0.7 Å of both atoms' shortest: Sb–Ni 3.4 per nm² at 2.58 Å, In–Bi 3.4 per nm² at 2.98 Å, In–Y 3.4 per nm² at 3.08 Å, Sb–Y 6.8 per nm² at 3.19 Å", "structure": {"cell_A": [[4.545, 0.0, 0.0], [0.0, 6.427, 0.0], [0.0, 0.0, 57.6]], "symbols": "Y Ni Bi Y Ni Bi Y Ni Bi Y Ni Bi Y Ni Bi Y Ni Bi Y Ni Bi Y Ni Bi Y Ni Bi Y Ni Bi In Sb In Sb In Sb In Sb In Sb In Sb In Sb In Sb In Sb In Sb", "substrate_atoms": 30, "positions_from_the_learned_potential_A": [[2.27, 3.21, 6.84], [4.54, 1.53, 6.99], [2.27, 0.04, 6.67], [4.54, 6.43, 9.06], [2.27, 4.82, 9.05], [4.54, 3.23, 9.08], [2.27, 3.21, 11.35], [0.0, 1.61, 11.35], [2.27, 0.0, 11.35], [0.0, 0.0, 13.63], [2.27, 4.82, 13.63], [0.0, 3.21, 13.63], [2.27, 3.21, 15.9], [0.0, 1.61, 15.9], [2.27, 0.0, 15.9], [0.0, 0.0, 18.17], [2.27, 4.82, 18.17], [0.0, 3.21, 18.17], [2.27, 3.21, 20.44], [0.0, 1.61, 20.44], [2.27, 0.0, 20.44], [0.0, 6.43, 22.71], [2.27, 4.82, 22.71], [0.0, 3.22, 22.71], [2.27, 3.22, 25.01], [0.0, 1.62, 24.98], [2.27, 0.0, 24.97], [0.0, 0.03, 27.21], [2.27, 4.87, 27.25], [0.0, 3.31, 27.26], [2.27, 4.37, 50.1], [4.54, 2.99, 50.93], [0.0, 1.7, 48.39], [2.27, 0.05, 48.28], [2.27, 4.85, 45.98], [4.54, 3.22, 45.98], [4.54, 1.64, 43.65], [2.27, 0.0, 43.65], [2.27, 4.85, 41.31], [4.54, 3.22, 41.31], [4.54, 1.64, 38.98], [2.27, 0.0, 38.98], [2.27, 4.85, 36.64], [4.54, 3.22, 36.64], [4.54, 1.64, 34.3], [2.27, 0.0, 34.3], [2.27, 4.93, 31.92], [0.0, 3.29, 32.04], [0.0, 1.72, 29.79], [2.27, 6.28, 29.43]], "relaxed_positions_A": [[2.27, 3.21, 6.84], [4.54, 1.53, 6.99], [2.27, 0.04, 6.67], [4.54, 6.43, 9.06], [2.27, 4.82, 9.05], [4.54, 3.23, 9.08], [2.27, 3.21, 11.35], [0.0, 1.61, 11.35], [2.27, 0.0, 11.35], [0.0, 0.0, 13.63], [2.27, 4.82, 13.63], [0.0, 3.21, 13.63], [2.27, 3.21, 15.9], [0.0, 1.61, 15.9], [2.27, 0.0, 15.9], [0.0, 0.0, 18.17], [2.27, 4.82, 18.17], [0.0, 3.21, 18.17], [2.27, 3.21, 20.44], [0.0, 1.61, 20.44], [2.27, 0.0, 20.44], [0.0, 6.43, 22.71], [2.27, 4.83, 22.71], [0.0, 3.22, 22.72], [2.27, 3.22, 25.0], [0.0, 1.62, 24.99], [2.27, 0.01, 24.97], [0.0, 0.02, 27.21], [2.27, 4.89, 27.24], [0.0, 3.3, 27.27], [2.27, 4.35, 50.12], [4.54, 2.97, 50.95], [0.01, 1.68, 48.41], [2.28, 0.03, 48.3], [2.27, 4.83, 46.0], [4.54, 3.2, 46.0], [4.55, 1.62, 43.67], [2.27, -0.02, 43.67], [2.27, 4.83, 41.33], [4.54, 3.2, 41.33], [4.55, 1.62, 39.0], [2.27, -0.02, 39.0], [2.27, 4.83, 36.66], [4.54, 3.2, 36.66], [4.55, 1.62, 34.32], [2.27, -0.02, 34.32], [2.27, 4.92, 31.92], [0.0, 3.27, 32.06], [0.0, 1.7, 29.79], [2.27, 6.26, 29.44]], "largest_force_eV_per_A": 0.021}, "notes_on_the_results": {"warnings": ["Spin–orbit coupling may close or invert YNiBi's gap, so its edges may be out by a few tenths of an eV.", "Spin–orbit coupling may close or invert InSb's gap, so its edges may be out by a few tenths of an eV.", "In r²SCAN's narrower gaps the two crystals' bands overlap, so charge that passes between them may make the offsets too small.", "The comparison with measurements had no search of the whole zone, and took every spin–orbit shift from r²SCAN, so it doesn't test how the edges of YNiBi and InSb are found here."]}, "run_times": ["structure search with the learned potential PET-MAD and D3 (50 atoms): 116 s on 16 vCPUs (AMD EPYC).", "r²SCAN+rVV10 potentials and edges of a bulk crystal in our DFT code, 2 runs (2 to 3 atoms): 5 to 10 s each on 16 vCPUs (AMD EPYC).", "HSE06 band edges of a bulk crystal in our DFT code, 2 runs (2 to 3 atoms): 6 to 12 s each on 16 vCPUs (AMD EPYC).", "r²SCAN+rVV10 relaxation of a slab in our DFT code, 3 runs (20 to 50 atoms): 56 to 291 s each on 16 vCPUs (AMD EPYC, Intel Xeon).", "r²SCAN+rVV10 single point of a slab in our DFT code, 3 runs (20 to 50 atoms): 14 to 75 s each on 16 vCPUs (AMD EPYC, Intel Xeon).", "HSE06 band edges of YNiBi, at listed points and over the zone, in our DFT code (3 atoms): 8 s on 16 vCPUs (Intel Xeon).", "HSE06 band edges of YNiBi over the zone, without and with spin–orbit coupling, each started from r²SCAN, in our DFT code (3 atoms): 41 s on 16 vCPUs (Intel Xeon).", "HSE06 band edges of InSb, at listed points and over the zone, in our DFT code (2 atoms): 8 s on 16 vCPUs (AMD EPYC).", "HSE06 band edges of InSb over the zone, without and with spin–orbit coupling, each started from r²SCAN, in our DFT code (2 atoms): 74 s on 16 vCPUs (Intel Xeon)."]}